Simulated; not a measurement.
{"material": "I4/mmm Sr₄P₂O(001) on P2/c ScTaO₄(11-1)", "family": "junctions of semiconductors and insulators", "design": {"substrate": "ScTaO4", "film": "Sr4P2O", "fit": 1}, "method": "One abrupt interface between two stoichiometric slabs in vacuum, at 0 K, with the film strained to the substrate. Indices are on the axes of each space group's standard setting. Each crystal was relaxed beforehand in r²SCAN+rVV10 in VASP. The learned potential PET-MAD ranked its faces and endings, and with D3 chose the arrangement, and but for magnetic metals and some other magnets set the film's thinning and inner displacements and each slab's far face, which DFT holds as they are. r²SCAN+rVV10 in our DFT code (PAW, 480 eV, dipole correction) relaxed up to 6 Å on each side of the interface, and the same atoms of each slab alone, for up to three pairs of endings. The values are those of the pair with the highest work of separation less the cost of its two cuts, which is the potential's less what the bare slabs gain in DFT. Band edges are those of the unstrained bulk crystals in HSE06, plus any spin–orbit shift from r²SCAN in VASP, lined up by the atoms' potentials in each slab's middle, and followed to the interface along any field there.", "check_against_measurements": {"summary": "The valence offsets were compared with published measurements on 103 pairs, whatever face was measured, and the conduction offsets on 40, many of them derived from measured gaps. They were 0.91 and 0.93 eV off (root mean square). Half of the valence offsets were within 0.38 eV, but 19 missed by over 1 eV, and the worst by 3.9 eV. Sorted afterwards, those with a face that is said to be made neutral by a partly filled plane, or with a warning of a field, did no better than predicting no change, and those with a gap of over 6 eV were about 1.2 eV off. The work and the dipole are unchecked. About a fifth of the library was added after this comparison: most of its magnets, ordered alloys and semimetals, every crystal of over 24 atoms, and those with Pr, Nd or a noble gas.", "properties": {"valence offset": {"bar": "missed, with a mean error in a change of 0.92 eV, against a bar of 0.35 and 1.76 for predicting no change", "least_change_taken_as_resolved": "0.95 eV"}, "conduction offset": {"bar": "missed, with a mean error in a change of 0.70 eV, against a bar of 0.35 and 1.42 for predicting no change", "least_change_taken_as_resolved": "0.95 eV"}}}, "known_limit": "Our DFT code often warns that a k-mesh, which is shifted off Γ, lacks the crystal's symmetry. For 107 bulk crystals with that warning, the HSE06 gaps were within 0.1 eV of VASP's. Its effect on the slabs is untested.", "warnings": ["Nothing tests how far the two crystals would react in time, or whether this interface could be grown. Other faces, endings or oxygen contents can give very different values."], "caution": "Some of these results are doubtful; see the notes after them.", "substrate": {"formula": "ScTaO4", "space_group": "P2/c", "lattice_lengths_A": [4.803, 5.675, 5.108], "face": "(11-1)", "cells_in_the_ending": 1, "outer_planes_before_relaxing": "O₂, O at 0.4 Å, ScTaO₂ at 1.1 Å, ScTa at 1.4 Å", "on_the_relaxed_bare_face": "each element's outermost atom lies at a depth of 0.0 Å for O, 0.8 Å for Sc and 1.0 Å for Ta", "hse06_gap_eV": 5.79, "r2scan_rvv10_gap_without_spin_orbit_coupling_eV": 4.66, "spin_orbit_coupling_included": true, "bare_ionisation_energy_eV": 8.51, "bare_electron_affinity_eV": 2.72}, "film": {"formula": "Sr4P2O", "space_group": "I4/mmm", "lattice_lengths_A": [4.796, 4.796, 15.947], "face": "(001)", "cells_in_the_ending": 1, "outer_planes_before_relaxing": "Sr, P at 0.6 Å, Sr₂O at 2.8 Å", "on_the_relaxed_bare_face": "each element's outermost atom lies at a depth of 0.0 Å for Sr, 0.5 Å for P and 2.5 Å for O", "note": "The lattice lengths are the unstrained crystal's, and the bare levels the strained film's.", "hse06_gap_eV": 1.91, "r2scan_rvv10_gap_without_spin_orbit_coupling_eV": 1.52, "spin_orbit_coupling_included": true, "bare_ionisation_energy_eV": 3.83, "bare_electron_affinity_eV": 1.93}, "fit": "4 cells of Sr₄P₂O(001) on 2 of ScTaO₄(11-1), with [1-10] along [101], in 92.6 Å² and 228 atoms; the film is strained by +2.7% and −2.0% in the plane and +0.0% along its normal", "values": {"valence_offset_eV": 3.8, "conduction_offset_eV": -0.09, "work_of_separation_J_per_m2": 0.88, "shortest_distance_across_A": 2.43, "interface_dipole_eV": -0.88, "alignment": "between types I and II, as the two conduction edges are nearly level"}, "standard_errors": {}, "definitions": {"valence_offset_eV": "The film's valence edge less the substrate's.", "conduction_offset_eV": "The film's conduction edge less the substrate's.", "work_of_separation_J_per_m2": "The energy to part the interface into two relaxed slabs, with the film still strained.", "shortest_distance_across_A": "The shortest distance between an atom of the substrate and one of the film.", "interface_dipole_eV": "How far joining raises the film's levels against the substrate's, from where a common vacuum level puts them."}, "search": ["the learned potential PET-MAD, with D3's dispersion, relaxed 32 placings, and has a work of separation of 0.89 J/m² for this one", "ScTaO₄ ends, before relaxing and in one cell of its face, in O₂, O at 0.4 Å, ScTaO₂ at 1.1 Å, ScTa at 1.4 Å", "Sr₄P₂O ends, before relaxing and in one cell of its face, in Sr, P at 0.6 Å, Sr₂O at 2.8 Å"], "other_endings": [], "bonding": "shortest distance across 2.43 Å (Sr–O, the film's atom first); contacts within 1.17 times their covalent radii and 0.7 Å of both atoms' shortest: Sr–O 9.7 per nm² at 2.43–2.70 Å, P–Ta 1.1 per nm² at 2.44 Å, P–Sc 1.1 per nm² at 2.60 Å", "structure": {"cell_A": [[6.922, 0.0, 0.0], [-0.437, 13.381, 0.0], [0.0, 0.0, 53.76]], "symbols": "O O O Sc Ta O O Ta Sc O O O O O O Sc Ta O O Sc Ta O O O O O O Sc Ta O O Ta Sc O O O O O O Sc Ta O O Ta Sc O O O O O O Sc Ta O O Ta Sc O O O O O O Sc Ta O O Sc Ta O O O O O O Sc Ta O O Ta Sc O O O O O O Sc Ta O O Sc Ta O O O O O O Sc Ta O O Ta Sc O O O O O O Sc Ta O O Ta Sc O O O O O O Sc Ta O O Ta Sc O O O O O O Sc Ta O O Sc Ta O O O Sr P Sr Sr O P Sr Sr P Sr Sr O P Sr Sr P Sr Sr O P Sr Sr P Sr Sr O P Sr Sr P Sr Sr O P Sr Sr P Sr Sr O P Sr Sr P Sr Sr O P Sr Sr P Sr Sr O P Sr Sr P Sr Sr O P Sr Sr P Sr Sr O P Sr Sr P Sr Sr O P Sr Sr P Sr Sr O P Sr", "substrate_atoms": 144, "positions_from_the_learned_potential_A": [[1.94, 0.58, 6.62], [4.62, 0.7, 6.73], [0.04, 2.72, 6.86], [5.05, 2.59, 7.47], [6.66, 6.24, 7.59], [3.0, 3.19, 7.41], [5.25, 4.78, 7.5], [1.48, 2.02, 7.73], [3.28, 5.26, 7.96], [1.19, 5.18, 8.34], [0.15, 0.53, 8.64], [2.95, 0.7, 8.97], [5.25, 2.5, 9.5], [1.09, 2.63, 9.66], [3.42, 4.62, 9.89], [1.35, 4.53, 10.39], [6.7, 1.19, 10.43], [6.25, 5.05, 10.57], [4.82, 13.38, 10.75], [3.24, 0.51, 10.96], [4.85, 3.84, 10.9], [1.18, 0.4, 11.42], [3.42, 2.44, 11.64], [6.21, 2.55, 11.83], [1.59, 4.38, 12.51], [4.37, 4.51, 12.7], [6.63, 6.53, 12.94], [4.6, 6.43, 13.46], [2.98, 3.08, 13.46], [6.25, 0.24, 13.59], [1.55, 1.88, 13.76], [1.14, 5.73, 13.89], [6.44, 2.38, 13.89], [4.41, 2.28, 14.41], [6.67, 4.31, 14.65], [2.53, 4.43, 14.84], [4.83, 6.26, 15.51], [0.69, 6.38, 15.71], [6.63, 1.71, 15.95], [4.6, 1.61, 16.46], [6.22, 4.96, 16.46], [2.57, 2.12, 16.6], [4.79, 3.76, 16.76], [1.14, 0.92, 16.9], [2.76, 4.26, 16.9], [0.73, 4.16, 17.41], [2.99, 6.18, 17.65], [5.77, 6.3, 17.84], [4.85, 1.41, 18.57], [0.72, 1.53, 18.73], [2.98, 3.57, 18.96], [0.9, 3.45, 19.3], [6.22, 0.14, 19.46], [5.83, 4.0, 19.63], [1.15, 5.54, 20.13], [4.4, 2.82, 19.94], [5.93, 6.2, 19.91], [3.97, 6.1, 20.42], [3.14, 1.29, 20.72], [5.85, 1.49, 20.89], [1.25, 3.09, 21.25], [4.01, 3.5, 21.73], [6.22, 5.71, 21.96], [4.49, 5.11, 23.07], [2.66, 2.02, 22.51], [2.29, 5.82, 22.81], [1.17, 0.84, 22.79], [6.21, 1.71, 22.9], [0.9, 4.68, 22.22], [4.21, 1.43, 23.43], [6.43, 3.72, 23.34], [2.05, 3.47, 23.57], [5.18, 7.27, 6.62], [0.94, 7.39, 6.73], [3.29, 9.41, 6.86], [1.37, 9.28, 7.47], [2.98, 12.93, 7.59], [6.24, 9.89, 7.41], [1.57, 11.47, 7.5], [4.73, 8.72, 7.73], [6.53, 11.95, 7.96], [4.43, 11.87, 8.34], [3.4, 7.22, 8.64], [6.19, 7.39, 8.97], [1.57, 9.19, 9.5], [4.33, 9.32, 9.66], [-0.26, 11.31, 9.89], [4.59, 11.22, 10.39], [3.02, 7.89, 10.43], [2.57, 11.74, 10.57], [1.58, 6.68, 10.75], [6.48, 7.2, 10.96], [1.17, 10.53, 10.9], [4.42, 7.09, 11.42], [-0.26, 9.13, 11.64], [2.53, 9.24, 11.83], [4.83, 11.07, 12.51], [0.69, 11.2, 12.7], [2.95, 13.22, 12.94], [0.92, 13.12, 13.46], [6.22, 9.77, 13.46], [2.57, 6.93, 13.59], [4.79, 8.57, 13.76], [4.38, 12.42, 13.89], [2.76, 9.07, 13.89], [0.73, 8.98, 14.41], [2.99, 11.0, 14.65], [5.77, 11.12, 14.84], [1.15, 12.95, 15.51], [3.93, 13.07, 15.71], [2.95, 8.4, 15.95], [0.92, 8.31, 16.46], [2.54, 11.65, 16.46], [5.81, 8.81, 16.6], [1.11, 10.45, 16.76], [4.38, 7.61, 16.9], [6.0, 10.95, 16.9], [3.97, 10.85, 17.41], [6.23, 12.87, 17.65], [2.09, 13.0, 17.84], [1.12, 8.1, 18.55], [3.92, 8.25, 18.74], [6.2, 10.34, 18.98], [4.21, 10.11, 19.68], [2.56, 6.82, 19.46], [2.19, 10.75, 19.72], [4.41, 12.3, 19.9], [0.71, 9.53, 19.91], [2.41, 12.85, 19.77], [0.39, 12.78, 20.4], [6.2, 8.13, 20.57], [2.14, 8.22, 20.78], [4.38, 9.87, 21.75], [0.25, 10.18, 21.7], [2.36, 11.84, 22.97], [0.39, 12.16, 22.31], [5.86, 8.55, 22.5], [5.43, 12.3, 23.06], [4.54, 7.27, 23.17], [2.5, 7.91, 22.73], [4.0, 11.05, 23.55], [0.54, 8.0, 23.2], [2.93, 9.38, 23.97], [5.6, 9.74, 24.0], [4.08, 7.9, 47.14], [0.63, 7.88, 46.57], [5.76, 9.56, 44.42], [5.87, 6.21, 44.45], [4.09, 7.89, 44.56], [0.62, 7.89, 42.23], [4.09, 7.89, 41.59], [0.62, 7.89, 39.2], [4.09, 7.89, 38.57], [5.87, 6.21, 36.41], [5.76, 9.56, 36.41], [0.62, 7.89, 36.41], [4.09, 7.89, 34.26], [0.62, 7.89, 33.62], [4.09, 7.89, 31.23], [0.62, 7.89, 30.59], [5.91, 9.46, 28.51], [5.84, 6.13, 28.4], [4.11, 7.92, 28.54], [0.62, 7.8, 26.53], [4.37, 8.09, 25.61], [4.3, 1.21, 47.14], [0.85, 1.19, 46.57], [5.98, 2.87, 44.42], [5.65, 12.91, 44.45], [4.31, 1.2, 44.56], [0.84, 1.2, 42.23], [4.3, 1.2, 41.59], [0.84, 1.2, 39.2], [4.3, 1.2, 38.57], [5.65, 12.9, 36.41], [5.98, 2.87, 36.41], [0.84, 1.2, 36.41], [4.3, 1.2, 34.26], [0.84, 1.2, 33.62], [4.3, 1.2, 31.23], [0.84, 1.2, 30.59], [6.07, 2.77, 28.48], [5.57, 12.78, 28.3], [4.25, 1.18, 28.42], [0.67, 1.28, 26.28], [4.14, 1.25, 25.8], [0.51, 11.25, 47.14], [3.98, 11.22, 46.57], [2.19, 12.9, 44.42], [2.3, 9.56, 44.45], [0.52, 11.23, 44.56], [3.98, 11.23, 42.23], [0.52, 11.23, 41.59], [3.98, 11.23, 39.2], [0.52, 11.23, 38.57], [2.3, 9.56, 36.41], [2.19, 12.9, 36.41], [3.98, 11.23, 36.41], [0.52, 11.23, 34.26], [3.98, 11.23, 33.62], [0.52, 11.23, 31.23], [3.98, 11.23, 30.59], [1.98, 12.98, 28.28], [2.36, 9.63, 28.49], [0.5, 11.24, 28.77], [3.81, 11.4, 26.11], [0.9, 10.22, 24.96], [0.73, 4.56, 47.14], [4.2, 4.53, 46.57], [2.41, 6.21, 44.42], [2.52, 2.87, 44.45], [0.74, 4.54, 44.56], [4.2, 4.54, 42.23], [0.73, 4.54, 41.59], [4.2, 4.54, 39.2], [0.73, 4.54, 38.57], [2.52, 2.87, 36.41], [2.41, 6.21, 36.41], [4.2, 4.54, 36.41], [0.73, 4.54, 34.26], [4.2, 4.54, 33.62], [0.73, 4.54, 31.23], [4.2, 4.54, 30.59], [2.38, 6.28, 28.32], [2.56, 2.95, 28.51], [0.75, 4.52, 28.59], [4.25, 4.68, 26.01], [0.75, 4.27, 25.59]], "relaxed_positions_A": [[1.94, 0.58, 6.62], [4.62, 0.7, 6.73], [0.04, 2.72, 6.86], [5.05, 2.59, 7.47], [6.66, 6.24, 7.59], [3.0, 3.19, 7.41], [5.25, 4.78, 7.5], [1.48, 2.02, 7.73], [3.28, 5.26, 7.96], [1.19, 5.18, 8.34], [0.15, 0.53, 8.64], [2.95, 0.7, 8.97], [5.25, 2.5, 9.5], [1.09, 2.63, 9.66], [3.42, 4.62, 9.89], [1.35, 4.53, 10.39], [6.7, 1.19, 10.43], [6.25, 5.05, 10.57], [4.82, 13.38, 10.75], [3.24, 0.51, 10.96], [4.85, 3.84, 10.9], [1.18, 0.4, 11.42], [3.42, 2.44, 11.64], [6.21, 2.55, 11.83], [1.59, 4.38, 12.51], [4.37, 4.51, 12.7], [6.63, 6.53, 12.94], [4.6, 6.43, 13.46], [2.98, 3.08, 13.46], [6.25, 0.24, 13.59], [1.55, 1.88, 13.76], [1.14, 5.73, 13.89], [6.44, 2.38, 13.89], [4.41, 2.28, 14.41], [6.67, 4.31, 14.65], [2.53, 4.43, 14.84], [4.83, 6.26, 15.51], [0.69, 6.38, 15.71], [6.63, 1.71, 15.95], [4.6, 1.61, 16.46], [6.22, 4.96, 16.46], [2.57, 2.12, 16.6], [4.79, 3.76, 16.76], [1.14, 0.92, 16.9], [2.76, 4.26, 16.9], [0.73, 4.16, 17.41], [2.99, 6.18, 17.65], [5.77, 6.3, 17.84], [4.82, 1.39, 18.49], [0.72, 1.56, 18.7], [2.97, 3.54, 18.94], [0.93, 3.48, 19.35], [6.22, 0.18, 19.49], [5.81, 3.99, 19.57], [1.11, 5.63, 19.82], [4.44, 2.75, 19.91], [5.97, 6.13, 19.93], [3.91, 6.06, 20.52], [3.11, 1.24, 20.71], [5.81, 1.5, 20.79], [1.22, 3.16, 21.33], [3.96, 3.44, 21.68], [6.16, 5.42, 21.96], [4.12, 5.3, 22.55], [2.76, 1.93, 22.53], [2.07, 5.81, 22.82], [1.2, 0.84, 22.97], [6.3, 1.31, 23.89], [0.74, 4.4, 22.61], [4.18, 1.37, 23.6], [6.51, 3.48, 23.77], [2.22, 3.33, 23.7], [5.18, 7.27, 6.62], [0.94, 7.39, 6.73], [3.29, 9.41, 6.86], [1.37, 9.28, 7.47], [2.98, 12.93, 7.59], [6.24, 9.89, 7.41], [1.57, 11.47, 7.5], [4.73, 8.72, 7.73], [6.53, 11.95, 7.96], [4.43, 11.87, 8.34], [3.4, 7.22, 8.64], [6.19, 7.39, 8.97], [1.57, 9.19, 9.5], [4.33, 9.32, 9.66], [-0.26, 11.31, 9.89], [4.59, 11.22, 10.39], [3.02, 7.89, 10.43], [2.57, 11.74, 10.57], [1.58, 6.68, 10.75], [6.48, 7.2, 10.96], [1.17, 10.53, 10.9], [4.42, 7.09, 11.42], [-0.26, 9.13, 11.64], [2.53, 9.24, 11.83], [4.83, 11.07, 12.51], [0.69, 11.2, 12.7], [2.95, 13.22, 12.94], [0.92, 13.12, 13.46], [6.22, 9.77, 13.46], [2.57, 6.93, 13.59], [4.79, 8.57, 13.76], [4.38, 12.42, 13.89], [2.76, 9.07, 13.89], [0.73, 8.98, 14.41], [2.99, 11.0, 14.65], [5.77, 11.12, 14.84], [1.15, 12.95, 15.51], [3.93, 13.07, 15.71], [2.95, 8.4, 15.95], [0.92, 8.31, 16.46], [2.54, 11.65, 16.46], [5.81, 8.81, 16.6], [1.11, 10.45, 16.76], [4.38, 7.61, 16.9], [6.0, 10.95, 16.9], [3.97, 10.85, 17.41], [6.23, 12.87, 17.65], [2.09, 13.0, 17.84], [1.17, 8.16, 18.52], [3.95, 8.24, 18.73], [6.21, 10.3, 18.97], [4.19, 10.16, 19.6], [2.53, 6.84, 19.44], [2.15, 10.72, 19.69], [4.39, 12.31, 19.86], [0.69, 9.52, 19.95], [2.39, 12.82, 19.81], [0.36, 12.78, 20.43], [6.24, 8.04, 20.63], [2.1, 8.2, 20.81], [4.42, 9.94, 21.58], [0.23, 10.21, 21.73], [2.43, 11.98, 22.74], [0.4, 12.22, 22.35], [5.66, 8.68, 22.43], [5.52, 12.41, 23.37], [4.35, 7.35, 23.02], [2.21, 7.94, 22.78], [3.87, 11.21, 23.74], [0.31, 8.08, 23.3], [2.77, 9.51, 23.88], [5.34, 9.81, 24.01], [3.51, 8.19, 47.25], [0.06, 8.16, 46.68], [5.19, 9.85, 44.53], [5.3, 6.5, 44.56], [3.51, 8.17, 44.66], [0.05, 8.17, 42.34], [3.51, 8.17, 41.7], [0.05, 8.17, 39.31], [3.51, 8.17, 38.67], [5.3, 6.5, 36.52], [5.19, 9.85, 36.52], [0.05, 8.17, 36.52], [3.51, 8.17, 34.36], [0.05, 8.17, 33.73], [3.51, 8.17, 31.34], [0.05, 8.17, 30.7], [5.25, 9.86, 28.54], [5.36, 6.53, 28.72], [3.56, 8.2, 28.75], [0.1, 8.0, 26.68], [4.15, 8.08, 25.57], [3.73, 1.5, 47.25], [0.28, 1.47, 46.68], [5.41, 3.15, 44.53], [5.08, 13.19, 44.56], [3.73, 1.48, 44.66], [0.27, 1.48, 42.34], [3.73, 1.48, 41.7], [0.27, 1.48, 39.31], [3.73, 1.48, 38.67], [5.08, 13.19, 36.52], [5.41, 3.16, 36.52], [0.27, 1.48, 36.52], [3.73, 1.48, 34.36], [0.27, 1.48, 33.73], [3.73, 1.48, 31.34], [0.27, 1.48, 30.7], [5.35, 3.16, 28.59], [5.07, 13.17, 28.39], [3.65, 1.49, 28.41], [0.13, 1.57, 26.37], [3.3, 2.03, 25.8], [-0.06, 11.53, 47.25], [3.41, 11.51, 46.68], [1.62, 13.19, 44.53], [1.73, 9.85, 44.56], [-0.06, 11.52, 44.66], [3.4, 11.52, 42.34], [-0.06, 11.52, 41.7], [3.4, 11.52, 39.31], [-0.06, 11.52, 38.67], [1.73, 9.85, 36.52], [1.62, 13.19, 36.52], [3.4, 11.52, 36.52], [-0.06, 11.52, 34.36], [3.4, 11.52, 33.73], [-0.06, 11.52, 31.34], [3.4, 11.52, 30.7], [1.56, 13.12, 28.31], [1.71, 9.79, 28.66], [-0.06, 11.53, 28.86], [3.38, 11.64, 26.09], [0.66, 10.15, 24.91], [0.16, 4.84, 47.25], [3.63, 4.82, 46.68], [1.84, 6.5, 44.53], [1.95, 3.16, 44.56], [0.16, 4.83, 44.66], [3.62, 4.83, 42.34], [0.16, 4.83, 41.7], [3.62, 4.83, 39.31], [0.16, 4.83, 38.67], [1.95, 3.16, 36.52], [1.84, 6.5, 36.52], [3.62, 4.83, 36.52], [0.16, 4.83, 34.36], [3.62, 4.83, 33.73], [0.16, 4.83, 31.34], [3.62, 4.83, 30.7], [1.97, 6.46, 28.43], [1.88, 3.12, 28.74], [0.18, 4.79, 28.58], [3.82, 4.99, 26.34], [0.0, 4.79, 25.95]], "largest_force_eV_per_A": 0.073}, "notes_on_the_results": {"warnings": ["The joined cell has rearranged, moving an atom of Sr in Sr₄P₂O by 1.8 Å, and another search could end elsewhere.", "The crystals have begun to react or mix, and the values include that. These atoms have lost at least half of their shortest bonds to their own crystal, and are bonded to the other: 1 Sr of Sr₄P₂O (from O to O)."]}, "run_times": ["structure search with the learned potential PET-MAD and D3 (228 atoms): 530 s on 16 vCPUs (AMD EPYC).", "r²SCAN+rVV10 potentials and edges of a bulk crystal in our DFT code, 2 runs (7 to 12 atoms): 5 to 6 s each on 16 vCPUs (AMD EPYC).", "HSE06 band edges of a bulk crystal in our DFT code, 2 runs (7 to 12 atoms): 9 to 11 s each on 16 vCPUs (AMD EPYC).", "r²SCAN+rVV10 relaxation of a slab in our DFT code, 4 runs (84 to 228 atoms): 87 to 2,688 s each on 16 vCPUs (AMD EPYC, Intel Xeon).", "r²SCAN+rVV10 single point of a slab in our DFT code, 3 runs (84 to 228 atoms): 73 to 367 s each on 16 vCPUs (AMD EPYC)."]}